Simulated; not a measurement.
{"formula": "Mg2Nb2O7", "space_group": "P-1", "property": "elastic stiffness", "method": {"name": "r²SCAN, from the stresses under strains of about 1% with the atoms relaxed, at 0 K", "program": "dft", "known_error": "In our tests of r²SCAN on semiconductors and insulators without moments, the bulk modulus was typically 6% from the measured one (167 crystals), and the shear modulus 4%, mostly too high (57)."}, "notes": ["The constants are the independent ones, in Voigt's notation, with x along a and y in the plane of a and b.", "The first three moduli are a polycrystal's, as Hill's means of Reuss's and Voigt's bounds, and they give the sound speeds and the Debye temperature. The hydrostatic bulk modulus is a single crystal's, in the limit of zero pressure. The minimum conductivity is Cahill's estimate of what vibrations alone would carry in the same solid fully disordered, at high temperature, and isn't the crystal's.", "An elastically stable crystal can still have unstable vibrations.", "The remaining notes are on the crystal's structure and ground state.", "In a wide-gap oxide of Ti, V, Nb, Ta, Mo or W, the gap in r²SCAN is typically 0 to 15% below the measured edge of absorption, by our tests."], "caution": "The crystal's structure or ground state is in some doubt; see the notes after the results.", "structure": {"cell": {"a": 5.276, "b": 5.391, "c": 10.373, "alpha": 103.7, "beta": 95.19, "gamma": 100.25}, "sites": [["Mg", "2i", 0.0057, 0.2912, 0.0861], ["Mg", "2i", 0.0092, 0.2887, 0.5722], ["Nb", "2i", 0.3737, 0.3167, 0.8563], ["Nb", "2i", 0.4283, 0.2435, 0.3625], ["O", "2i", 0.1462, 0.4675, 0.7615], ["O", "2i", 0.1606, 0.0787, 0.9183], ["O", "2i", 0.1466, 0.0655, 0.4165], ["O", "2i", 0.2765, 0.5653, 0.5042], ["O", "2i", 0.291, 0.5966, 0.0227], ["O", "2i", 0.3356, 0.3664, 0.2194], ["O", "2i", 0.4418, 0.0598, 0.7056]], "relaxed_in": "r²SCAN", "starting_structure": "a guess, made by putting other elements into another crystal's structure, and relaxing or resizing it with learned potentials"}, "values": {"bulk_modulus_GPa": 84.4, "shear_modulus_GPa": 42.2, "young_modulus_GPa": 109, "poisson_ratio": 0.29, "elastically_stable": true, "elastic_constants_GPa": {"C11": 179, "C12": 48.1, "C13": 52.4, "C22": 154, "C23": 46.2, "C33": 153, "C44": 45.5, "C55": 39.3, "C66": 29.2, "C14": 3.5, "C15": 7.1, "C16": -0.4, "C24": 13.2, "C25": 15.0, "C26": 7.9, "C34": -9.6, "C35": 12.0, "C36": 1.5, "C45": -6.5, "C46": -3.7, "C56": 9.5}, "density_g_per_cm3": 4.12, "hydrostatic_bulk_modulus_GPa": 82.1, "bulk_modulus_bounds_GPa": [82.1, 86.7], "shear_modulus_bounds_GPa": [39.0, 45.5], "universal_anisotropy_index": 0.89, "bulk_over_shear_modulus": 2.0, "young_moduli_along_x_y_z_GPa": [153, 124, 125], "linear_compressibilities_along_x_y_z_per_TPa": [3.26, 4.69, 4.23], "longitudinal_sound_speed_km_per_s": 5.84, "transverse_sound_speed_km_per_s": 3.2, "mean_sound_speed_km_per_s": 3.57, "debye_temperature_K": 456, "minimum_lattice_thermal_conductivity_W_per_m_K": 1.3}, "ground_state": {"method": "r²SCAN", "program": "dft", "energy_above_hull_meV_per_atom": 45, "magnetic_order": "none"}, "notes_on_the_results": {"notes": ["The remaining notes are on the crystal's structure and ground state.", "The crystal's relaxation moved far from the starting structure."]}, "run_times": {"this_property": ["r²SCAN relaxation in a fixed cell for the elastic constants, 13 runs (22 atoms, 80 k-points): from 19 s (4 steps) to 49 s (6 steps) on 16 vCPUs (Intel Xeon), summing to 7.4 min."]}}